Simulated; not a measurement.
{"formula": "NiFe2S4", "space_group": "Fd-3m", "property": "magnetic ground state among collinear orders", "method": {"name": "r²SCAN", "program": "dft", "known_error": "On metals of V to Ni other than oxides and halides in our tests, it told rightly whether a magnet has a net moment or is an antiferromagnet in 82 of 96, made strong magnets' net moments 14% too large on average, and gave moments to 13 of 22 that have no magnetic order. Its competing phases and elements may have used any of our builds. Put on one zero, their energies agreed within 0.13 meV per atom in nine of ten, but about one magnetic run in fifty ended in another state."}, "notes": ["The moments are spins alone, and a site's is that within a sphere whose radius is about 0.4 of its atom's shortest bond.", "Plain r²SCAN's moments in the antiferromagnetic metals that we tested were about right where the measured ones are large, but 1 to 2 μB too high where those are about 2 μB or less. Plain r²SCAN also gives moments, small or large, to many metals that have no magnetic order.", "Without a U, r²SCAN can turn an insulating sulfide or selenide with moments into a metal, as r²SCAN did GaV₄S₈ in our tests, though most such metals had no gap in HSE06 either."], "caution": "Some of these results are doubtful; see the notes after them.", "values": {"magnetic_order": "antiferromagnetic", "kind_of_order_is_decided_in_this_method": true, "net_moment_μB_per_formula_unit": 0.0, "site_moments_μB": {"Ni": [0.33, -0.33, 0.0], "Fe": [1.79, -1.79]}, "list_of_orders": [{"order": "parallel spins on Fe with Ni opposed", "energy_meV_per_magnetic_atom": 0}, {"order": "the ground state's order (spins opposed in 1/3 of the Fe–Fe pairs at 3.34 Å and 2/3 at 5.79 Å)", "energy_meV_per_magnetic_atom": 8.4}, {"order": "spins opposed in 2/3 of the Fe–Fe pairs at 3.34 Å and 2/3 at 5.79 Å", "energy_meV_per_magnetic_atom": 12.9}, {"order": "spins opposed in 2/3 of the Fe–Fe pairs at 3.34 Å and 1/3 at 5.79 Å", "energy_meV_per_magnetic_atom": 51}]}, "structure": {"origin_choice": 2, "cell": {"a": 9.416}, "sites": [["Ni", "8a", 0.125, 0.125, 0.125], ["Fe", "16d", 0.5, 0.5, 0.5], ["S", "32e", 0.2565, 0.2565, 0.2565]], "relaxed_in": "r²SCAN", "starting_structure": "a guess, made by putting other elements into another crystal's structure, and relaxing or resizing it with learned potentials"}, "ground_state": {"method": "r²SCAN", "program": "dft", "energy_above_hull_meV_per_atom": 67}, "notes_on_the_results": {"notes": ["By their coarse meshes of k-points, the list's energies can be several meV off.", "Spins are opposed in 1/3 of the Fe–Fe pairs at 3.33 Å. The spins form (100) layers 2.4 Å apart, two up and two down.", "This is the lowest state found from 16 collinear starts. The list's distances and energies, per Fe, are from rougher runs with fewer k-points, on the structure relaxed from parallel spins. With the two compared states relaxed and with the full k-points, this state lies 9.3 meV per Fe below the state whose large Fe spins are parallel. The list leaves out the state without moments, which lies at +383.", "In its magnetic order, a distortion shifts atoms by up to 0.08 Å, which is averaged out in the structure that is given. Before that averaging, Fe has 6 S at 2.25 to 2.34 Å."]}}